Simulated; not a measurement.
{"material": "Ruddlesden–Popper Ca₅Hf₄O₁₃, stress-free", "wanted": "its energy against competing phases", "series": ["Ruddlesden–Popper A₅Hf₄O₁₃, stress-free: A changes", "Ruddlesden–Popper Ca₅M₄O₁₃, stress-free: M changes", "Ruddlesden–Popper Caₙ₊₁HfₙO₃ₙ₊₁, stress-free: n changes"], "method": "Plane-wave PAW DFT in VASP 6.6.1 (a patched build, r10), at 0 K and without spin, in a neutral periodic cell, Ca₁₀Hf₈O₂₆. It has a cutoff of 600 eV, mostly the GW potentials, a correction for Pulay stress, and 16 k-points, moved a quarter of a step off Γ. The learned potential PET-MAD searched for distortions from 34 shaken starts, and PBEsol relaxed its lowest minimum. Each functional relaxed the atoms and the lattice itself, and went on downhill wherever a vibration at Γ was unstable, alone or with a strain, whose stiffness was taken from the learned potential. So only distortions with this cell's period were tried. Each other phase has its own search and relaxations, in a cell and on a k-mesh of its own. HSE06's energies are for the r²SCAN+rVV10 structures, as PBEsol's on a fine k-mesh plus the hybrid's change from it on a coarse one.", "definitions": "A formula unit is that of the undoped host, Ca₅Hf₄O₁₃, with its share of any added or missing atoms. Energies have no zero-point or thermal part, and no surfaces. A cell's framework is the bonds of the cations on Hf's sites, up to 1.3 times each one's mean length. The cell counts as its phase while it keeps most of the ideal framework's bonds, gains few others, and keeps roughly its shape, so it may be tilted, distorted, or rebuilt around a dopant. Coordinations are Hoppe's effective ones. Other compounds of these elements, which weren't tried, may lie lower.", "known_errors": ["These energies have no check against measurements for such oxides.", "In four cases, finer k-meshes moved these energies by up to 1.5 meV per formula unit (6% of that difference), and HSE06's by up to 4 meV (1% of that one).", "The learned potential slightly favours polar forms. Of the first 135 cells that were searched again from another seed, two ended lower, by 1 and 4 meV per formula unit. "], "a_formula_unit_could_split_into": {"perovskite CaHfO₃": 4.0, "rock-salt CaO": 1.0}, "its energy over the compounds into which it could split, in meV per formula unit": {"r²SCAN+rVV10": 298.5, "PBEsol": 214.3, "LDA": 281.7, "HSE06": 192.1, "methods_agree_on_the_sign": "yes"}, "each_phase_in_r²SCAN+rVV10": {"Ruddlesden–Popper": {"space_group": "Cmc2_1", "a_b_c_A": [3.992, 3.992, 35.63], "volume_per_formula_unit_A3": 283.73, "mean_bond_A_and_coordination": {"Ca": [2.41, 6.0], "Hf": [2.08, 6.0]}, "framework's_bonds": {"ideal": 48, "lost": 0, "new": 0}, "largest_shift_from_an_ideal_site_A": 0.72, "HSE06_gap_eV": 6.22}, "perovskite CaHfO₃": {"space_group": "Pnma", "a_b_c_A": [3.98, 3.98, 3.971], "volume_per_formula_unit_A3": 62.87, "mean_bond_A_and_coordination": {"Ca": [2.443, 6.4], "Hf": [2.079, 6.0]}, "framework's_bonds": {"ideal": 24, "lost": 0, "new": 0}, "largest_shift_from_an_ideal_site_A": 0.62, "HSE06_gap_eV": 6.17}, "rock-salt CaO": {"space_group": "Fm-3m", "a_b_c_A": [4.777, 4.777, 4.777], "volume_per_formula_unit_A3": 27.25, "mean_bond_A_and_coordination": {"Ca": [2.388, 6.0]}, "framework's_bonds": {"ideal": 48, "lost": 0, "new": 0}, "largest_shift_from_an_ideal_site_A": 0.0, "HSE06_gap_eV": 5.34}}, "run_times": ["a search with the learned potential PET-MAD, 3 runs (16 to 44 atoms): 34 to 243 s each on 16 vCPUs (AMD EPYC, Intel Xeon).", "PBEsol relaxation in VASP, 2 runs (44 atoms): 837 to 1,222 s each on 32 vCPUs (AMD EPYC).", "PBEsol forces on displaced atoms in VASP, 12 runs (44 atoms): 938 to 3,032 s each on 32 vCPUs (AMD EPYC, Intel Xeon).", "r²SCAN+rVV10 relaxation in VASP, 2 runs (44 atoms): 1,155 to 2,546 s each on 32 vCPUs (AMD EPYC).", "PBEsol permittivity and Born charges by perturbation theory in VASP, 2 runs (44 atoms): 3,171 to 8,261 s each on 32 vCPUs (AMD EPYC).", "r²SCAN+rVV10 forces on displaced atoms in VASP, 10 runs (44 atoms): 829 to 1,444 s each on 32 vCPUs (AMD EPYC, Intel Xeon).", "r²SCAN+rVV10 relaxation under constant forces in VASP (44 atoms): 2,238 s on 32 vCPUs (AMD EPYC).", "r²SCAN+rVV10 levels on a fine mesh in VASP (44 atoms): 418 s on 32 vCPUs (Intel Xeon).", "PBEsol relaxation under constant forces in VASP (44 atoms): 825 s on 32 vCPUs (AMD EPYC).", "PBEsol levels on a fine mesh in VASP, 2 runs (44 atoms): 372 to 375 s each on 32 vCPUs (AMD EPYC, Intel Xeon).", "LDA relaxation in VASP (44 atoms): 1,128 s on 32 vCPUs (AMD EPYC).", "LDA forces on displaced atoms in VASP, 4 runs (44 atoms): 879 to 2,118 s each on 32 vCPUs (AMD EPYC).", "LDA permittivity and Born charges by perturbation theory in VASP (44 atoms): 4,562 s on 32 vCPUs (Intel Xeon).", "LDA relaxation under constant forces in VASP (44 atoms): 632 s on 32 vCPUs (AMD EPYC).", "LDA levels on a fine mesh in VASP (44 atoms): 354 s on 32 vCPUs (AMD EPYC).", "HSE06 single point in VASP, 3 runs (16 to 44 atoms): 238 to 2,956 s each on 32 vCPUs (AMD EPYC, Intel Xeon).", "dielectric-dependent hybrid single point in VASP (44 atoms): 2,871 s on 32 vCPUs (AMD EPYC).", "PBEsol relaxation in VASP, 4 runs (16 to 20 atoms): 96 to 194 s each on 16 vCPUs (AMD EPYC).", "PBEsol forces on displaced atoms in VASP, 3 runs (16 to 20 atoms): 248 to 638 s each on 16 vCPUs (AMD EPYC, Intel Xeon).", "r²SCAN+rVV10 relaxation in VASP, 2 runs (16 to 20 atoms): 703 to 951 s each on 16 vCPUs (AMD EPYC).", "PBEsol permittivity and Born charges by perturbation theory in VASP, 2 runs (16 to 20 atoms): 519 to 528 s each on 16 vCPUs (AMD EPYC).", "r²SCAN+rVV10 forces on displaced atoms in VASP, 3 runs (16 to 20 atoms): 689 to 726 s each on 16 vCPUs (AMD EPYC).", "LDA relaxation in VASP, 2 runs (16 to 20 atoms): 184 to 231 s each on 16 vCPUs (AMD EPYC).", "LDA forces on displaced atoms in VASP, 3 runs (16 to 20 atoms): 131 to 367 s each on 16 vCPUs (AMD EPYC).", "PBEsol levels on a fine mesh in VASP, 2 runs (16 to 20 atoms): 185 to 204 s each on 16 vCPUs (AMD EPYC)."]}